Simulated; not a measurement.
{"material": "P2₁/c Sr₂B₂O₅(101) on Cmc2₁ Si₂N₂O(110)", "family": "junctions of semiconductors and insulators", "design": {"substrate": "Si2N2O", "film": "Sr2B2O5", "fit": 1}, "method": "One abrupt interface between two stoichiometric slabs in vacuum, at 0 K, with the film strained to the substrate. Indices are on the axes of each space group's standard setting. Each crystal was relaxed beforehand in r²SCAN+rVV10 in VASP. The learned potential PET-MAD ranked its faces and endings, and with D3 chose the arrangement, and but for magnetic metals and some other magnets set the film's thinning and inner displacements and each slab's far face, which DFT holds as they are. r²SCAN+rVV10 in our DFT code (PAW, 480 eV, dipole correction) relaxed up to 6 Å on each side of the interface, and the same atoms of each slab alone, for up to three pairs of endings. The values are those of the pair with the highest work of separation less the cost of its two cuts, which is the potential's less what the bare slabs gain in DFT. Band edges are those of the unstrained bulk crystals in HSE06, plus any spin–orbit shift from r²SCAN in VASP, lined up by the atoms' potentials in each slab's middle, and followed to the interface along any field there.", "check_against_measurements": {"summary": "The valence offsets were compared with published measurements on 103 pairs, whatever face was measured, and the conduction offsets on 40, many of them derived from measured gaps. They were 0.91 and 0.93 eV off (root mean square). Half of the valence offsets were within 0.38 eV, but 19 missed by over 1 eV, and the worst by 3.9 eV. Sorted afterwards, those with a face that is said to be made neutral by a partly filled plane, or with a warning of a field, did no better than predicting no change, and those with a gap of over 6 eV were about 1.2 eV off. The work and the dipole are unchecked. About a fifth of the library was added after this comparison: most of its magnets, ordered alloys and semimetals, every crystal of over 24 atoms, and those with Pr, Nd or a noble gas.", "properties": {"valence offset": {"bar": "missed, with a mean error in a change of 0.92 eV, against a bar of 0.35 and 1.76 for predicting no change", "least_change_taken_as_resolved": "0.95 eV"}, "conduction offset": {"bar": "missed, with a mean error in a change of 0.70 eV, against a bar of 0.35 and 1.42 for predicting no change", "least_change_taken_as_resolved": "0.95 eV"}}}, "warnings": ["Only those faces of Sr₂B₂O₅ that have small cells were tried, so it may have one of lower energy.", "Nothing tests how far the two crystals would react in time, or whether this interface could be grown. Other faces, endings or oxygen contents can give very different values."], "caution": "Some of these results are doubtful; see the notes after them.", "substrate": {"formula": "Si2N2O", "space_group": "Cmc2_1", "lattice_lengths_A": [8.874, 5.489, 4.849], "face": "(110)", "cells_in_the_ending": 1, "outer_planes_before_relaxing": "SiN, O at 0.6 Å, N at 1.2 Å, Si₂ at 1.6 Å", "on_the_relaxed_bare_face": "each element's outermost atom lies at a depth of 0.0 Å for N, 0.4 Å for Si and 0.5 Å for O", "hse06_gap_eV": 6.65, "r2scan_rvv10_gap_without_spin_orbit_coupling_eV": 5.54, "spin_orbit_coupling_included": false, "bare_ionisation_energy_eV": 7.83, "bare_electron_affinity_eV": 1.18}, "film": {"formula": "Sr2B2O5", "space_group": "P2_1/c", "lattice_lengths_A": [7.723, 5.335, 11.824], "face": "(101)", "cells_in_the_ending": 1, "outer_planes_before_relaxing": "Sr₂, B₄O₇ at 1.4 Å, O₃ at 1.7 Å, Sr₂ at 2.9 Å (the cut goes through a plane of Sr₃, and leaves it partly filled, with Sr₂)", "on_the_relaxed_bare_face": "each element's outermost atom lies at a depth of 0.0 Å for Sr, 0.6 Å for O and 0.9 Å for B", "note": "The lattice lengths are the unstrained crystal's, and the bare levels the strained film's.", "hse06_gap_eV": 6.17, "r2scan_rvv10_gap_without_spin_orbit_coupling_eV": 4.93, "spin_orbit_coupling_included": true, "bare_ionisation_energy_eV": 4.33, "bare_electron_affinity_eV": -1.84}, "fit": "1 cell of Sr₂B₂O₅(101) on 3 of Si₂N₂O(110), with [010] along [1-10], in 75.9 Å² and 228 atoms; the film is strained by +0.3% and −2.2% in the plane and +1.1% along its normal", "values": {"valence_offset_eV": -0.84, "conduction_offset_eV": -1.32, "work_of_separation_J_per_m2": 2.03, "shortest_distance_across_A": 1.68, "interface_dipole_eV": -4.34, "alignment": "staggered (type II), with the lower conduction edge in Sr₂B₂O₅ and the higher valence edge in Si₂N₂O"}, "standard_errors": {}, "definitions": {"valence_offset_eV": "The film's valence edge less the substrate's.", "conduction_offset_eV": "The film's conduction edge less the substrate's.", "work_of_separation_J_per_m2": "The energy to part the interface into two relaxed slabs, with the film still strained.", "shortest_distance_across_A": "The shortest distance between an atom of the substrate and one of the film.", "interface_dipole_eV": "How far joining raises the film's levels against the substrate's, from where a common vacuum level puts them."}, "search": ["the learned potential PET-MAD, with D3's dispersion, relaxed 32 placings, and has a work of separation of 2.05 J/m² for this one", "Si₂N₂O ends, before relaxing and in one cell of its face, in SiN, O at 0.6 Å, N at 1.2 Å, Si₂ at 1.6 Å", "Sr₂B₂O₅ ends, before relaxing and in one cell of its face, in Sr₂, B₄O₇ at 1.4 Å, O₃ at 1.7 Å, Sr₂ at 2.9 Å (the cut goes through a plane of Sr₃, and leaves it partly filled, with Sr₂)"], "other_endings": [], "bonding": "shortest distance across 1.68 Å (O–Si, the film's atom first); contacts within 1.17 times their covalent radii and 0.7 Å of both atoms' shortest: O–Si 4.0 per nm² at 1.68–1.70 Å, Sr–O 4.0 per nm² at 2.52–2.74 Å, Sr–N 6.6 per nm² at 2.61–2.91 Å, Sr–Si 2.6 per nm² at 3.11–3.13 Å", "structure": {"cell_A": [[0.0, 5.217, 0.0], [-14.547, 0.0, 0.0], [0.0, 0.0, 50.4]], "symbols": "N Si O N Si Si N O Si N N Si O N Si Si N O Si N N Si O N Si Si N O Si N N Si O N Si Si N O Si N N Si O N Si Si N O Si N N Si O N Si Si N O Si N N Si O N Si Si N O Si N N Si O N Si Si N O Si N N Si O N Si Si N O Si N N Si O N Si Si N O Si N N Si O N Si Si N O Si N N Si O N Si Si N O Si N Sr Sr O O O B O B O B O O B O O O Sr Sr Sr Sr O O O B O O B B O O B O O O Sr Sr Sr Sr O O O B O O B B O O B O O O Sr Sr Sr Sr O O O B O B O B O O B O O O Sr Sr Sr Sr O O O B O O B B O O B O O O Sr Sr Sr Sr O O O B O O B B O O B O O O Sr Sr", "substrate_atoms": 120, "positions_from_the_learned_potential_A": [[-8.97, 2.26, 6.94], [-7.47, 2.62, 7.35], [-6.88, 4.1, 7.46], [-6.52, 1.46, 8.1], [-4.82, 1.68, 8.34], [-7.27, 0.01, 8.62], [-8.95, 0.19, 8.9], [-9.48, 2.77, 9.57], [-4.85, 4.31, 10.02], [-6.53, 4.71, 10.08], [-8.95, 4.51, 11.56], [-7.28, 4.88, 11.62], [-7.02, 1.17, 12.16], [-6.52, 3.77, 12.72], [-4.85, 4.01, 13.03], [-7.27, 2.33, 13.27], [-8.95, 2.56, 13.59], [-9.44, 5.16, 14.15], [-4.85, 1.45, 14.68], [-6.52, 1.84, 14.75], [-8.95, 1.61, 16.22], [-7.27, 1.99, 16.29], [-7.02, 3.5, 16.82], [-6.52, 0.89, 17.38], [-4.85, 1.12, 17.7], [-7.27, 4.66, 17.94], [-8.95, 4.89, 18.25], [-9.44, 2.27, 18.81], [-4.85, 3.79, 19.35], [-6.53, 4.17, 19.42], [-8.96, 3.96, 20.9], [-7.29, 4.37, 20.94], [-7.09, 0.68, 21.45], [-6.53, 3.31, 22.1], [-4.82, 3.5, 22.36], [-7.21, 1.79, 22.65], [-8.88, 2.12, 23.03], [-9.34, 4.69, 23.51], [-4.8, 1.0, 24.05], [-6.43, 1.39, 24.08], [-4.12, 2.26, 6.94], [-2.62, 2.62, 7.35], [-2.03, 4.1, 7.46], [-1.67, 1.46, 8.1], [-14.52, 1.68, 8.34], [-2.42, 0.01, 8.62], [-4.1, 0.19, 8.9], [-4.63, 2.77, 9.57], [-0.0, 4.31, 10.02], [-1.68, 4.71, 10.08], [-4.1, 4.51, 11.56], [-2.43, 4.88, 11.62], [-2.17, 1.17, 12.16], [-1.68, 3.77, 12.72], [-0.0, 4.01, 13.03], [-2.43, 2.33, 13.27], [-4.1, 2.56, 13.59], [-4.59, 5.16, 14.15], [-0.0, 1.45, 14.68], [-1.68, 1.84, 14.75], [-4.1, 1.61, 16.22], [-2.43, 1.99, 16.29], [-2.17, 3.5, 16.82], [-1.68, 0.89, 17.38], [-0.0, 1.12, 17.7], [-2.43, 4.66, 17.94], [-4.1, 4.89, 18.25], [-4.59, 2.27, 18.81], [-0.0, 3.78, 19.35], [-1.67, 4.14, 19.39], [-4.1, 3.96, 20.88], [-2.43, 4.41, 20.91], [-2.34, 0.79, 21.14], [-1.67, 3.31, 22.02], [-0.0, 3.44, 22.35], [-2.43, 1.78, 22.47], [-4.08, 2.07, 22.91], [-4.67, 4.64, 23.54], [-0.19, 0.85, 23.9], [-1.78, 1.02, 23.75], [-13.82, 2.26, 6.94], [-12.32, 2.62, 7.35], [-11.73, 4.1, 7.46], [-11.37, 1.46, 8.1], [-9.67, 1.68, 8.34], [-12.12, 0.01, 8.62], [-13.8, 0.19, 8.9], [-14.33, 2.77, 9.57], [-9.7, 4.31, 10.02], [-11.38, 4.71, 10.08], [-13.8, 4.51, 11.56], [-12.13, 4.88, 11.62], [-11.87, 1.17, 12.16], [-11.37, 3.77, 12.72], [-9.7, 4.01, 13.03], [-12.12, 2.33, 13.27], [-13.8, 2.56, 13.59], [-14.29, 5.16, 14.15], [-9.7, 1.45, 14.68], [-11.37, 1.84, 14.75], [-13.8, 1.61, 16.22], [-12.12, 1.99, 16.29], [-11.87, 3.5, 16.82], [-11.37, 0.89, 17.38], [-9.7, 1.12, 17.7], [-12.12, 4.66, 17.94], [-13.8, 4.89, 18.25], [-14.29, 2.27, 18.81], [-9.7, 3.78, 19.35], [-11.37, 4.17, 19.42], [-13.78, 3.92, 20.88], [-12.12, 4.34, 20.97], [-11.91, 0.65, 21.48], [-11.37, 3.26, 22.1], [-9.69, 3.5, 22.4], [-12.08, 1.75, 22.68], [-13.78, 2.03, 23.03], [-14.13, 4.58, 23.48], [-9.74, 1.0, 24.08], [-11.35, 1.36, 24.13], [-10.5, 0.14, 43.46], [-3.36, 1.93, 43.39], [-5.14, 3.41, 42.75], [-8.59, 4.2, 42.72], [-12.1, 3.98, 42.52], [-8.44, 2.89, 42.48], [-14.4, 4.36, 42.17], [-5.82, 2.36, 42.23], [-2.01, 3.54, 42.52], [-1.21, 4.63, 42.34], [-5.15, 1.21, 41.88], [-7.21, 2.35, 42.03], [-13.08, 4.9, 42.27], [-9.46, 1.98, 42.52], [-12.81, 1.0, 42.13], [-1.76, 0.64, 42.18], [-3.81, 4.61, 40.96], [-11.21, 2.49, 40.8], [-0.24, 2.14, 40.88], [-7.67, 0.25, 40.75], [-9.86, 4.05, 39.5], [-13.04, 3.46, 39.43], [-2.12, 2.92, 39.42], [-13.02, 4.81, 39.28], [-4.43, 2.96, 39.15], [-6.52, 3.91, 39.32], [-10.36, 0.06, 39.3], [-5.84, 2.74, 39.17], [-9.59, 1.18, 39.31], [-11.77, 0.32, 39.2], [-3.22, 2.17, 39.17], [-14.1, 0.39, 39.11], [-3.29, 0.83, 39.0], [-6.44, 1.57, 38.92], [-8.43, 2.83, 37.89], [-1.5, 4.78, 37.75], [-5.21, 5.19, 37.58], [-12.82, 1.92, 37.44], [-0.28, 3.21, 36.34], [-3.4, 3.95, 36.29], [-7.15, 4.46, 36.19], [-3.47, 2.61, 36.13], [-9.47, 4.42, 36.12], [-11.61, 3.49, 36.11], [-0.88, 2.02, 36.1], [-10.87, 4.63, 36.06], [-0.17, 0.87, 36.03], [-2.28, 1.82, 36.05], [-8.27, 5.21, 36.03], [-4.61, 1.87, 35.98], [-8.31, 1.33, 35.86], [-11.44, 0.6, 35.82], [-13.48, 4.52, 34.71], [-6.52, 2.58, 34.57], [-10.23, 2.17, 34.41], [-3.28, 0.23, 34.27], [-5.31, 4.15, 33.16], [-8.45, 3.42, 33.12], [-12.15, 2.88, 33.0], [-8.49, 4.76, 32.95], [-14.47, 2.93, 32.93], [-5.88, 0.13, 32.92], [-2.04, 3.88, 32.95], [-1.33, 2.73, 32.88], [-5.15, 1.26, 32.87], [-7.28, 0.33, 32.86], [-13.28, 2.14, 32.85], [-9.61, 0.29, 32.79], [-13.35, 0.8, 32.68], [-1.93, 1.54, 32.64], [-3.93, 2.83, 31.54], [-11.54, 4.78, 31.4], [-0.71, 5.19, 31.22], [-8.32, 1.92, 31.09], [-10.4, 3.21, 29.96], [-13.51, 3.82, 30.0], [-2.66, 4.48, 29.83], [-13.52, 2.48, 29.81], [-4.97, 4.48, 29.69], [-7.12, 3.59, 29.64], [-10.95, 1.98, 29.89], [-6.37, 4.72, 29.54], [-10.19, 0.86, 29.84], [-12.33, 1.7, 30.04], [-3.75, 0.02, 29.57], [-0.05, 1.72, 29.44], [-3.78, 1.36, 29.31], [-6.89, 0.7, 29.19], [-9.07, 4.59, 28.31], [-1.92, 2.77, 28.12], [-5.59, 2.38, 27.92], [-12.91, 0.04, 28.11], [-0.33, 4.19, 26.83], [-3.78, 4.1, 26.85], [-7.72, 2.85, 26.58], [-3.39, 0.03, 26.32], [-9.82, 2.12, 27.35], [-11.03, 4.12, 26.84], [-0.81, 0.11, 26.31], [-11.07, 2.81, 27.18], [-14.41, 0.89, 25.56], [-2.09, 0.6, 26.56], [-8.78, 2.04, 26.45], [-4.26, 0.9, 25.62], [-8.9, 0.98, 25.52], [-12.22, 2.17, 27.33], [-12.96, 3.27, 25.3], [-7.1, 4.16, 24.66]], "relaxed_positions_A": [[-8.97, 2.26, 6.94], [-7.47, 2.62, 7.35], [-6.88, 4.1, 7.46], [-6.52, 1.46, 8.1], [-4.82, 1.68, 8.34], [-7.27, 0.01, 8.62], [-8.95, 0.19, 8.9], [-9.48, 2.77, 9.57], [-4.85, 4.31, 10.02], [-6.53, 4.71, 10.08], [-8.95, 4.51, 11.56], [-7.28, 4.88, 11.62], [-7.02, 1.17, 12.16], [-6.52, 3.77, 12.72], [-4.85, 4.01, 13.03], [-7.27, 2.33, 13.27], [-8.95, 2.56, 13.59], [-9.44, 5.16, 14.15], [-4.85, 1.45, 14.68], [-6.52, 1.84, 14.75], [-8.95, 1.61, 16.22], [-7.27, 1.99, 16.29], [-7.02, 3.5, 16.82], [-6.52, 0.89, 17.38], [-4.85, 1.12, 17.7], [-7.27, 4.66, 17.94], [-8.95, 4.89, 18.25], [-9.44, 2.27, 18.81], [-4.85, 3.79, 19.35], [-6.53, 4.17, 19.42], [-8.96, 3.96, 20.9], [-7.29, 4.38, 20.95], [-7.1, 0.69, 21.45], [-6.54, 3.32, 22.12], [-4.83, 3.5, 22.37], [-7.22, 1.79, 22.66], [-8.89, 2.12, 23.05], [-9.34, 4.69, 23.52], [-4.8, 1.0, 24.06], [-6.44, 1.39, 24.09], [-4.12, 2.26, 6.94], [-2.62, 2.62, 7.35], [-2.03, 4.1, 7.46], [-1.67, 1.46, 8.1], [-14.52, 1.68, 8.34], [-2.42, 0.01, 8.62], [-4.1, 0.19, 8.9], [-4.63, 2.77, 9.57], [-0.0, 4.31, 10.02], [-1.68, 4.71, 10.08], [-4.1, 4.51, 11.56], [-2.43, 4.88, 11.62], [-2.17, 1.17, 12.16], [-1.68, 3.77, 12.72], [-0.0, 4.01, 13.03], [-2.43, 2.33, 13.27], [-4.1, 2.56, 13.59], [-4.59, 5.16, 14.15], [-0.0, 1.45, 14.68], [-1.68, 1.84, 14.75], [-4.1, 1.61, 16.22], [-2.43, 1.99, 16.29], [-2.17, 3.5, 16.82], [-1.68, 0.89, 17.38], [-0.0, 1.12, 17.7], [-2.43, 4.66, 17.94], [-4.1, 4.89, 18.25], [-4.59, 2.27, 18.81], [-0.01, 3.78, 19.34], [-1.68, 4.15, 19.39], [-4.11, 3.97, 20.89], [-2.43, 4.41, 20.92], [-2.33, 0.79, 21.18], [-1.68, 3.32, 22.04], [-0.01, 3.45, 22.35], [-2.44, 1.79, 22.49], [-4.09, 2.07, 22.92], [-4.67, 4.63, 23.56], [-0.2, 0.87, 23.91], [-1.79, 1.06, 23.8], [-13.82, 2.26, 6.94], [-12.32, 2.62, 7.35], [-11.73, 4.1, 7.46], [-11.37, 1.46, 8.1], [-9.67, 1.68, 8.34], [-12.12, 0.01, 8.62], [-13.8, 0.19, 8.9], [-14.33, 2.77, 9.57], [-9.7, 4.31, 10.02], [-11.38, 4.71, 10.08], [-13.8, 4.51, 11.56], [-12.13, 4.88, 11.62], [-11.87, 1.17, 12.16], [-11.37, 3.77, 12.72], [-9.7, 4.01, 13.03], [-12.12, 2.33, 13.27], [-13.8, 2.56, 13.59], [-14.29, 5.16, 14.15], [-9.7, 1.45, 14.68], [-11.37, 1.84, 14.75], [-13.8, 1.61, 16.22], [-12.12, 1.99, 16.29], [-11.87, 3.5, 16.82], [-11.37, 0.89, 17.38], [-9.7, 1.12, 17.7], [-12.12, 4.66, 17.94], [-13.8, 4.89, 18.25], [-14.29, 2.27, 18.81], [-9.7, 3.78, 19.35], [-11.37, 4.17, 19.42], [-13.79, 3.92, 20.88], [-12.13, 4.34, 20.97], [-11.93, 0.66, 21.47], [-11.38, 3.27, 22.12], [-9.69, 3.5, 22.4], [-12.08, 1.75, 22.68], [-13.78, 2.05, 23.04], [-14.15, 4.6, 23.48], [-9.74, 1.0, 24.08], [-11.36, 1.34, 24.14], [-10.48, 0.12, 43.44], [-3.35, 1.91, 43.36], [-5.12, 3.4, 42.73], [-8.57, 4.19, 42.69], [-12.08, 3.97, 42.49], [-8.42, 2.87, 42.46], [-14.38, 4.34, 42.14], [-5.8, 2.35, 42.21], [-1.99, 3.53, 42.49], [-1.19, 4.61, 42.31], [-5.13, 1.2, 41.85], [-7.19, 2.33, 42.0], [-13.06, 4.88, 42.24], [-9.44, 1.96, 42.5], [-12.79, 0.98, 42.11], [-1.75, 0.63, 42.16], [-3.8, 4.59, 40.93], [-11.19, 2.47, 40.77], [-0.22, 2.13, 40.86], [-7.65, 0.23, 40.72], [-9.84, 4.04, 39.48], [-13.03, 3.45, 39.41], [-2.1, 2.9, 39.39], [-13.0, 4.79, 39.25], [-4.41, 2.94, 39.12], [-6.5, 3.89, 39.3], [-10.34, 0.05, 39.27], [-5.82, 2.73, 39.14], [-9.58, 1.17, 39.28], [-11.75, 0.31, 39.17], [-3.2, 2.16, 39.15], [-14.08, 0.38, 39.09], [-3.27, 0.81, 38.98], [-6.42, 1.56, 38.89], [-8.41, 2.82, 37.86], [-1.48, 4.76, 37.73], [-5.19, 5.18, 37.55], [-12.81, 1.91, 37.41], [-0.26, 3.19, 36.31], [-3.38, 3.94, 36.27], [-7.13, 4.45, 36.17], [-3.46, 2.6, 36.1], [-9.45, 4.41, 36.1], [-11.59, 3.47, 36.08], [-0.86, 2.01, 36.07], [-10.86, 4.61, 36.03], [-0.15, 0.86, 36.01], [-2.26, 1.8, 36.02], [-8.25, 5.19, 36.01], [-4.59, 1.86, 35.95], [-8.29, 1.32, 35.83], [-11.42, 0.59, 35.79], [-13.46, 4.51, 34.68], [-6.5, 2.56, 34.54], [-10.21, 2.16, 34.39], [-3.26, 0.22, 34.24], [-5.3, 4.13, 33.13], [-8.43, 3.41, 33.09], [-12.13, 2.87, 32.97], [-8.47, 4.75, 32.92], [-14.45, 2.92, 32.9], [-5.86, 0.11, 32.9], [-2.02, 3.86, 32.92], [-1.31, 2.71, 32.85], [-5.13, 1.25, 32.84], [-7.27, 0.32, 32.83], [-13.26, 2.12, 32.82], [-9.59, 0.28, 32.76], [-13.34, 0.78, 32.66], [-1.91, 1.53, 32.61], [-3.91, 2.82, 31.51], [-11.52, 4.76, 31.37], [-0.69, 5.18, 31.2], [-8.3, 1.91, 31.06], [-10.36, 3.19, 29.96], [-13.47, 3.83, 29.97], [-2.64, 4.47, 29.82], [-13.5, 2.49, 29.78], [-4.96, 4.47, 29.69], [-7.11, 3.58, 29.66], [-10.92, 1.97, 29.88], [-6.36, 4.71, 29.54], [-10.18, 0.83, 29.82], [-12.32, 1.7, 30.02], [-3.74, 0.01, 29.55], [-0.04, 1.74, 29.43], [-3.77, 1.35, 29.29], [-6.88, 0.68, 29.16], [-9.04, 4.57, 28.3], [-1.91, 2.76, 28.07], [-5.58, 2.37, 27.91], [-12.89, 0.07, 28.07], [-0.31, 4.17, 26.81], [-3.81, 4.09, 26.86], [-7.75, 2.86, 26.62], [-3.4, 0.01, 26.33], [-9.86, 2.1, 27.34], [-11.0, 4.14, 26.81], [-0.8, 0.08, 26.3], [-11.08, 2.83, 27.18], [-14.41, 0.89, 25.58], [-2.09, 0.57, 26.56], [-8.8, 2.03, 26.46], [-4.27, 0.9, 25.64], [-8.9, 0.98, 25.53], [-12.27, 2.24, 27.34], [-12.91, 3.31, 25.26], [-7.12, 4.15, 24.68]], "largest_force_eV_per_A": 0.077}, "notes_on_the_results": {"warnings": ["Sr₂B₂O₅'s bare levels, and so the dipole, are those of its partly filled plane, and may be far from a real surface's. So may the line-up, where the crystals hardly bond.", "The joined cell has rearranged, moving an atom of O in Sr₂B₂O₅ by 1.3 Å, and another search could end elsewhere."]}, "run_times": ["structure search with the learned potential PET-MAD and D3 (228 atoms): 1,395 s on 16 vCPUs (AMD EPYC).", "r²SCAN+rVV10 potentials and edges of a bulk crystal in our DFT code, 2 runs (10 to 36 atoms): 8 to 12 s each on 16 vCPUs (AMD EPYC).", "HSE06 band edges of a bulk crystal in our DFT code (10 atoms): 7 s on 16 vCPUs (AMD EPYC).", "HSE06 band edges of a bulk crystal in our DFT code (36 atoms): 28 s on 60 vCPUs (AMD EPYC).", "r²SCAN+rVV10 relaxation of a slab in our DFT code, 3 runs (108 to 228 atoms): 92 to 1,012 s each on 16 vCPUs (AMD EPYC, Intel Xeon).", "r²SCAN+rVV10 single point of a slab in our DFT code, 3 runs (108 to 228 atoms): 34 to 227 s each on 16 vCPUs (AMD EPYC, Intel Xeon)."]}